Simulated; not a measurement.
{"subject": "Segregation of Ni to the Σ3 (112)[1-10] symmetric tilt boundary of Al (fcc)", "series": ["Guests at the Σ3 (112)[1-10] symmetric tilt boundary of Al (fcc), in which the guest changes", "Ni at the grain boundaries of Al (fcc), in which the boundary changes", "Ni at the Σ3 (112)[1-10] symmetric tilt boundary of fcc metals, in which the host changes"], "method": "Plane-wave PAW r²SCAN, at a cutoff of 480 eV, with no spin–orbit coupling, zero-point energy or entropy. The periodic cell has 128 sites and one guest for every 0.78 nm² of the boundary, 8.9 Å from its images. Its size is fixed, and its second boundary, whose atoms are held, is 13.4 Å away. The learned potential PET-MAD proposed forms at the boundary from 24 starts. r²SCAN relaxed 6 of those forms, mostly the likeliest to be lowest. The perfect crystal, in a cell of 256 sites, was searched likewise. The starts had the guest both on sites and in holes, and an atom that it replaces goes to the perfect crystal. A guest beside a vacancy wasn't tried, and a large one may lie lower there. Relaxations ran to 0.015 eV/Å, looser than the program's default, on 4 k-points with a Gaussian smearing of 0.25 eV. Each energy is a single point on 26 k-points, at a smearing of 0.15 eV, with a search for lower electronic states, extrapolated to no smearing. In those the program solves a few k-points and interpolates to the rest, which isn't its default, and the search's trials take a coarser mesh. The other cells' meshes are about as dense. The other methods are such single points on r²SCAN's lowest structures, scaled to their own volume of Al: PBEsol (360 eV, lengths × 1.0048) and RPBE (360 eV, lengths × 1.0177). Neighbours are an element's atoms up to 1.25 times as far as its nearest. A segregation energy is a form's energy less that of the guest's lowest form in the perfect crystal, so a negative one means that the boundary binds it. Whether the guest would dissolve or precipitate isn't tested.", "known_errors": "In our tests on 14 cases in metals, twice the area moved the lowest segregation energy by 0.04 eV on average (6% of the mean size, and at most 0.20 eV), and the change in the work of separation by 0.05 eV on average (5% of the mean size, and at most 0.39 eV). Harder searches on other potentials found a form over 0.05 eV lower, in the bulk or at the boundary, in none of 40 random cases, and on the faces in 1 of 40.", "lab_check": "This sort missed its lab check, of segregation energies in metals. Differences between guests' enthalpies in one metal were off by 0.43 eV, or 139% of their measured size. The median of three of our higher-energy boundaries stood for a polycrystal. Ours is the lowest site's energy at 0 K, while a measurement is made hot, and averages over many sites.", "clean_boundary": {"method": "r²SCAN", "crystal": "fcc", "sigma": 3, "disorientation_deg": 60.0, "energy_J_m2": 0.508, "excess_volume_A": 0.34, "work_of_separation_J_m2": 1.65, "roomiest_hole_radius_A": 2.2, "roomiest_hole_radius_in_the_bulk_A": 2.0, "repeat_in_coincidence_cells": 1, "found_by": "A search of 2,424 trials on interatomic potentials, ranked by the learned PET-MAD, varied the grains' slide, the boundary's number of atoms and its repeat, at the crystal's composition. r²SCAN relaxed the lowest candidates, and this is the lowest of those that ended soundly, or the simplest that ties with it."}, "doubts": ["Some of these results are doubtful; see the notes after them."], "in_the_perfect_crystal": [{"form": "in place of Al", "r²SCAN": {"site_without_the_guest": {"neighbours": "12 Al at a mean 2.82 Å", "Voronoi_volume_A3": 15.9}, "guest_to_neighbours_A": {"Al": [2.74, 2.74, 2.74, 2.74, 2.75, 2.75, 2.75, 2.75, 2.75, 2.76, 2.76, 2.76]}, "guest_Voronoi_volume_A3": 14.7, "largest_move_of_the_host_A": 0.08, "guest_Bader_charge_e": -1.09}}, {"form": "interstitial", "r²SCAN": {"nearest_site_of_the_clean_cell_A": 1.98, "guest_to_neighbours_A": {"Al": [2.25, 2.25, 2.26, 2.26, 2.26, 2.26]}, "guest_Voronoi_volume_A3": 11.4, "largest_move_of_the_host_A": 0.27, "guest_Bader_charge_e": -3.63, "above_the_lowest_eV": 1.17}}], "at_the_boundary": [{"form": "interstitial, 0.6 Å from the plane", "such_places_per_nm2": 5.12, "r²SCAN": {"nearest_site_of_the_clean_cell_A": 1.95, "guest_to_neighbours_A": {"Al": [2.32, 2.36, 2.36, 2.41, 2.41, 2.53, 2.54, 2.54]}, "guest_Voronoi_volume_A3": 12.2, "largest_move_of_the_host_A": 0.37, "guest_Bader_charge_e": -3.82, "segregation_energy_eV": -0.65}}, {"form": "interstitial, 0.4 Å from the plane", "such_places_per_nm2": 5.12, "r²SCAN": {"nearest_site_of_the_clean_cell_A": 2.01, "guest_to_neighbours_A": {"Al": [2.35, 2.35, 2.36, 2.37, 2.37, 2.48, 2.48, 2.62]}, "guest_Voronoi_volume_A3": 11.8, "largest_move_of_the_host_A": 0.41, "guest_Bader_charge_e": -3.95, "segregation_energy_eV": -0.61}}, {"form": "in place of Al, 1.7 Å from the plane (the tightest site)", "such_places_per_nm2": 5.12, "r²SCAN": {"site_without_the_guest": {"neighbours": "11 Al at a mean 2.77 Å", "Voronoi_volume_A3": 15.6}, "guest_to_neighbours_A": {"Al": [2.58, 2.58, 2.64, 2.64, 2.65, 2.66, 2.66, 2.69, 2.69, 2.82, 2.82]}, "guest_Voronoi_volume_A3": 13.9, "largest_move_of_the_host_A": 0.18, "guest_Bader_charge_e": -1.72, "segregation_energy_eV": -0.41}}, {"form": "in place of Al, 1.1 Å from the plane", "such_places_per_nm2": 5.12, "r²SCAN": {"site_without_the_guest": {"neighbours": "11 Al at a mean 2.84 Å", "Voronoi_volume_A3": 17.3}, "guest_off_that_site_A": 0.44, "guest_to_neighbours_A": {"Al": [2.59, 2.6, 2.64, 2.64, 2.65, 2.65, 2.66, 2.67, 2.68, 2.82, 2.84]}, "guest_Voronoi_volume_A3": 14.0, "largest_move_of_the_host_A": 0.65, "guest_Bader_charge_e": -1.67, "segregation_energy_eV": -0.19}}, {"form": "in place of Al, 0.5 Å from the plane", "such_places_per_nm2": 5.12, "r²SCAN": {"site_without_the_guest": {"neighbours": "11 Al at a mean 2.84 Å", "Voronoi_volume_A3": 17.1}, "guest_to_neighbours_A": {"Al": [2.58, 2.59, 2.63, 2.63, 2.64, 2.65, 2.67, 2.77, 2.79, 2.83]}, "guest_Voronoi_volume_A3": 14.8, "largest_move_of_the_host_A": 0.43, "guest_Bader_charge_e": -1.53, "segregation_energy_eV": -0.05}}, {"form": "in place of Al, 2.1 Å from the plane", "such_places_per_nm2": 5.12, "r²SCAN": {"site_without_the_guest": {"neighbours": "11 Al at a mean 2.82 Å", "Voronoi_volume_A3": 16.7}, "guest_to_neighbours_A": {"Al": [2.57, 2.58, 2.63, 2.65, 2.71, 2.71, 2.71, 2.73, 2.79, 2.84, 2.84]}, "guest_Voronoi_volume_A3": 14.5, "largest_move_of_the_host_A": 0.31, "guest_Bader_charge_e": -1.54, "segregation_energy_eV": -0.05}}], "lowest_form": {"segregation_energy_eV": {"r²SCAN": -0.65, "PBEsol": -0.67, "RPBE": -0.56}, "agreement": "The methods agree on the sign. In r²SCAN, PBEsol and RPBE the boundary binds the guest. They span 0.11 eV, or 16% of the largest."}, "cohesion": {"method": "The cell is parted at the weakest cut that was found for the clean boundary (others may be as weak) by 13 Å of vacuum, with a dipole correction, and relaxed. The change in the work of separation is the guest's energy on the faces less that in its lowest form at the boundary (Rice and Wang's measure), so a positive one strengthens it and a negative one embrittles it. This is ideal brittle parting, with no plasticity, and it matters only as far as the guest gathers there. r²SCAN relaxed 4 of the potential's forms on the faces.", "lab_check": "This sort passed its lab check, of the sign of a guest's effect on cohesion in metals. Most of those measurements are loose, and the size of the change is unchecked.", "with_the_guest_in_its_lowest_form_on_or_just_under_either_face": {"form": "in place of Al, 2.6 Å beneath the outermost plane of a face", "r²SCAN": {"site_without_the_guest": {"neighbours": "12 Al at a mean 2.82 Å", "Voronoi_volume_A3": 15.8}, "guest_to_neighbours_A": {"Al": [2.56, 2.57, 2.58, 2.59, 2.66, 2.73, 2.73, 2.75, 2.91, 2.92, 3.06, 3.08]}, "guest_Voronoi_volume_A3": 14.6, "largest_move_of_the_host_A": 0.14, "guest_Bader_charge_e": -1.62, "change_in_work_function_eV": 0.02, "segregation_energy_eV": -0.03}, "change_in_work_of_separation_eV_per_guest": {"r²SCAN": 0.63, "PBEsol": 0.6, "RPBE": 0.5}, "at_this_coverage": {"r²SCAN": {"J_m2": 0.13, "percent_of_the_clean_work": 7.8}}, "agreement": "The methods agree on the sign. In r²SCAN, PBEsol and RPBE it raises the work of separation of the boundary. They span 0.13 eV, or 21% of the largest."}, "with_the_guest_left_where_that_cut_finds_it": {"form": "added, in the outermost plane of a face", "r²SCAN": {"guest_to_neighbours_A": {"Al": [2.28, 2.28, 2.37, 2.37, 2.56]}, "largest_move_of_the_host_A": 0.48, "guest_Bader_charge_e": -2.61, "change_in_work_function_eV": 0.07, "segregation_energy_eV": 0.38}, "change_in_work_of_separation_eV_per_guest": {"r²SCAN": 1.04, "PBEsol": 1.0, "RPBE": 0.82}, "at_this_coverage": {"r²SCAN": {"J_m2": 0.21, "percent_of_the_clean_work": 12.9}}, "agreement": "The methods agree on the sign. In r²SCAN, PBEsol and RPBE it raises the work of this parting, which isn't the easiest. They span 0.22 eV, or 21% of the largest."}}, "structure": {"about": "The lowest form at the boundary, relaxed in r²SCAN, in Å, from the guest outwards. The boundary is normal to z.", "cell": [[5.649, 6.919, 0.0], [-5.649, 6.919, 0.0], [0.0, 0.0, 26.775]], "atoms": "Ni 0.00 0.00 0.00; Al 0.01 0.91 -2.13; Al -1.51 -0.11 1.81; Al 1.51 -0.12 1.81; Al -1.48 -1.49 -1.18; Al 1.49 -1.49 -1.18; Al 0.00 -2.33 0.99; Al -1.40 2.11 0.05; Al 1.41 2.11 0.05; Al 0.00 2.19 2.58; Al -2.85 0.89 -1.97; Al 2.87 0.89 -1.97; Al -2.87 -2.44 0.98; Al 2.88 -2.44 0.98; Al 0.01 -1.48 -3.63; Al 0.01 -0.07 4.20; Al -1.41 -2.40 3.40; Al 1.42 -2.40 3.39; Al -2.83 2.20 2.54; Al 2.84 2.20 2.54; Al -1.41 3.19 -2.69; Al 1.44 3.19 -2.69; Al 0.00 4.41 0.94; Al -4.26 -0.09 1.62; Al 4.26 -0.09 1.62; Al -4.24 -1.36 -1.12; Al 4.25 -1.36 -1.12; Al -1.42 0.84 -4.43; Al 1.45 0.84 -4.43; Al -2.82 -1.46 -3.59; Al -1.41 -4.58 0.01; Al 1.42 -4.59 0.01; Al 2.84 -1.46 -3.59; Al -1.39 -3.75 -2.76; Al 1.41 -3.75 -2.76; Al -2.84 -0.07 4.20; Al 2.86 -0.07 4.20; Al 0.00 -4.71 2.49; Al -1.40 2.25 5.00; Al 1.44 2.25 5.00; Al -1.39 4.53 3.39; Al 1.40 4.53 3.39; Al 0.02 3.14 -5.16; Al -4.23 0.83 -4.40; Al 4.26 0.83 -4.40; Al 0.02 -2.36 5.82; Al 0.01 -6.02 -1.92; Al -1.40 -1.49 -6.03; Al 1.44 -1.49 -6.03; Al 0.02 -3.79 -5.19; Al 0.01 5.45 -3.57; Al -2.80 3.14 -5.17; Al 2.84 3.14 -5.17; Al -1.39 -0.04 6.64; Al 1.44 -0.04 6.64; Al -2.81 -2.36 5.82; Al 2.85 -2.36 5.82; Al 0.03 0.82 -6.85; Al -1.39 -4.68 4.98; Al 1.42 -4.68 4.98; Al 0.02 4.57 5.82; Al -2.81 0.81 -6.86; Al 2.86 0.82 -6.86; Al -4.22 -1.49 -6.02; Al 4.27 -1.49 -6.02; Al 0.03 2.28 7.43; Al -4.22 -0.04 6.64; Al 4.27 -0.04 6.64; Al 0.01 6.86 4.14; Al -2.80 2.27 7.43; Al 2.86 2.27 7.43; Al -1.38 3.11 -7.60; Al 1.44 3.11 -7.60; Al 0.03 -1.49 -8.46; Al -1.39 -3.80 -7.61; Al 1.44 -3.80 -7.61; Al -1.37 -2.33 8.26; Al 1.45 -2.33 8.25; Al 0.03 -4.64 7.43; Al -2.80 -1.50 -8.47; Al 2.86 -1.50 -8.47; Al 0.04 -0.02 9.10; Al 0.03 -6.11 -6.85; Al -1.38 0.79 -9.32; Al 1.45 0.79 -9.32; Al -2.79 -0.02 9.10; Al 2.87 -0.02 9.10; Al -1.37 4.59 8.26; Al 1.45 4.59 8.26; Al 0.03 5.42 -8.46; Al -1.37 2.29 9.84; Al 1.45 2.29 9.84; Al -4.20 0.79 -9.32; Al 4.27 0.79 -9.32; Al 0.04 3.09 -10.00; Al -5.61 -0.01 9.10; Al 0.04 -3.83 -10.00; Al -2.78 3.09 -10.00; Al 2.86 3.09 -10.00; Al 0.05 -2.31 10.68; Al -1.37 -4.63 9.85; Al 1.45 -4.63 9.85; Al -1.37 -1.51 -10.91; Al 1.45 -1.51 -10.91; Al -2.78 -2.31 10.68; Al 2.87 -2.31 10.68; Al 0.05 4.61 10.68; Al -1.37 -0.02 11.61; Al 1.46 -0.02 11.61; Al -4.20 -1.51 -10.91; Al 4.28 -1.52 -10.91; Al 0.04 0.73 -11.86; Al -2.78 0.72 -11.86; Al 2.87 0.72 -11.86; Al -4.19 -0.02 11.61; Al 4.28 -0.02 11.61; Al 0.04 2.32 12.24; Al -2.78 2.32 12.24; Al 2.87 2.32 12.24; Al -1.37 3.05 -12.35; Al 1.46 3.05 -12.35; Al -1.37 -3.87 -12.35; Al 1.46 -3.87 -12.35; Al 0.04 -4.60 12.24; Al 0.04 -6.19 -11.86; Al 0.04 -1.67 -13.38; Al -2.78 -1.67 -13.38; Al 2.87 -1.67 -13.38; Al 0.04 5.24 -13.38"}, "notes_on_the_results": {"doubts": ["In our tests transition metals in aluminium still felt their images in cells of this size, so the values may be off by about 0.1 eV, which can be all of a weak binding."]}, "run_times": ["relaxations with the learned potential PET-MAD, which propose the guest's sites, 3 runs (128 to 256 atoms): 106 to 210 s each on 16 vCPUs (AMD EPYC, Intel Xeon).", "r²SCAN relaxation, 24 runs (127 to 257 atoms): 45 to 379 s each on 8 vCPUs (AMD EPYC, AMD EPYC 9755, Intel Xeon, Intel Xeon 6975P-C).", "r²SCAN single point, with a search for lower electronic states, in the DFT code (256 atoms): 218 s on 32 vCPUs (AMD EPYC).", "r²SCAN single point, with a search for lower electronic states, in the DFT code, 11 runs (128 to 257 atoms): 22 to 33 s each on one H100.", "PBEsol stresses of the perfect crystal, for its lattice, in the DFT code (1 atoms): 4 s on 16 vCPUs (AMD EPYC).", "PBEsol single point, with a search for lower electronic states, in the DFT code, 7 runs (128 to 256 atoms): 14 to 19 s each on one H100.", "RPBE stresses of the perfect crystal, for its lattice, in the DFT code (1 atoms): 4 s on 16 vCPUs (AMD EPYC).", "RPBE single point, with a search for lower electronic states, in the DFT code, 7 runs (128 to 256 atoms): 14 to 23 s each on one H100.", "r²SCAN single point, with a search for lower electronic states, in the DFT code, 2 runs (128 atoms): 212 to 282 s each on 16 vCPUs (AMD EPYC, AMD EPYC 9755)."]}